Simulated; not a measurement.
{"material": "Fd-3m Ge(110) on Pn-3m SiC₂N₄(110)", "family": "junctions of semiconductors and insulators", "design": {"substrate": "SiC2N4", "film": "Ge", "fit": 1}, "method": "One abrupt interface between two stoichiometric slabs in vacuum, at 0 K, with the film strained to the substrate. Indices are on the axes of each space group's standard setting. Each crystal was relaxed beforehand in r²SCAN+rVV10 in VASP. The learned potential PET-MAD ranked its faces and endings, and with D3 chose the arrangement, and but for magnetic metals and some other magnets set the film's thinning and inner displacements and each slab's far face, which DFT holds as they are. r²SCAN+rVV10 in our DFT code (PAW, 480 eV, dipole correction) relaxed up to 6 Å on each side of the interface, and the same atoms of each slab alone, for up to three pairs of endings. The values are those of the pair with the highest work of separation less the cost of its two cuts, which is the potential's less what the bare slabs gain in DFT. Band edges are those of the unstrained bulk crystals in HSE06, plus any spin–orbit shift from r²SCAN in VASP, lined up by the atoms' potentials in each slab's middle, and followed to the interface along any field there.", "check_against_measurements": {"summary": "The valence offsets were compared with published measurements on 103 pairs, whatever face was measured, and the conduction offsets on 40, many of them derived from measured gaps. They were 0.91 and 0.93 eV off (root mean square). Half of the valence offsets were within 0.38 eV, but 19 missed by over 1 eV, and the worst by 3.9 eV. Sorted afterwards, those with a face that is said to be made neutral by a partly filled plane, or with a warning of a field, did no better than predicting no change, and those with a gap of over 6 eV were about 1.2 eV off. The work and the dipole are unchecked. About a fifth of the library was added after this comparison: most of its magnets, ordered alloys and semimetals, every crystal of over 24 atoms, and those with Pr, Nd or a noble gas.", "properties": {"valence offset": {"bar": "missed, with a mean error in a change of 0.92 eV, against a bar of 0.35 and 1.76 for predicting no change", "least_change_taken_as_resolved": "0.95 eV"}, "conduction offset": {"bar": "missed, with a mean error in a change of 0.70 eV, against a bar of 0.35 and 1.42 for predicting no change", "least_change_taken_as_resolved": "0.95 eV"}}}, "known_limit": "Our DFT code often warns that a k-mesh, which is shifted off Γ, lacks the crystal's symmetry. For 107 bulk crystals with that warning, the HSE06 gaps were within 0.1 eV of VASP's. Its effect on the slabs is untested.", "warnings": ["Nothing tests how far the two crystals would react in time, or whether this interface could be grown. Other faces, endings or oxygen contents can give very different values."], "caution": "Some of these results are doubtful; see the notes after them.", "substrate": {"formula": "SiC2N4", "space_group": "Pn-3m", "lattice_lengths_A": [6.639, 6.639, 6.639], "face": "(110)", "cells_in_the_ending": 1, "outer_planes_before_relaxing": "N, C at 1.0 Å, N at 2.0 Å (the cut goes through a plane of N₂, and leaves it partly filled, with N)", "on_the_relaxed_bare_face": "each element's outermost atom lies at a depth of 0.0 Å for N, 0.0 Å for C and 0.7 Å for Si", "hse06_gap_eV": 5.56, "r2scan_rvv10_gap_without_spin_orbit_coupling_eV": 4.79, "spin_orbit_coupling_included": false, "bare_ionisation_energy_eV": 7.15, "bare_electron_affinity_eV": 1.59}, "film": {"formula": "Ge", "space_group": "Fd-3m", "lattice_lengths_A": [5.658, 5.658, 5.658], "face": "(110)", "cells_in_the_ending": 1, "outer_planes_before_relaxing": "Ge₂, Ge₂ at 2.0 Å", "note": "The lattice lengths are the unstrained crystal's, and the bare levels the strained film's.", "hse06_gap_eV": 0.67, "r2scan_rvv10_gap_without_spin_orbit_coupling_eV": 0.44, "spin_orbit_coupling_included": true, "bare_ionisation_energy_eV": 4.61, "bare_electron_affinity_eV": 3.94}, "fit": "3 cells of Ge(110) on 1 of SiC₂N₄(110), with [1-1-2] along [001], in 62.3 Å² and 128 atoms; the film is strained by −4.2% and −4.2% in the plane and +3.3% along its normal", "values": {"valence_offset_eV": 2.49, "conduction_offset_eV": -2.4, "work_of_separation_J_per_m2": 0.74, "shortest_distance_across_A": 1.93, "interface_dipole_eV": -0.05, "alignment": "straddling (type I), with the lower conduction edge in Ge and the higher valence edge in Ge"}, "standard_errors": {"valence_offset_eV": 0.11, "conduction_offset_eV": 0.11, "interface_dipole_eV": 0.11}, "definitions": {"valence_offset_eV": "The film's valence edge less the substrate's.", "conduction_offset_eV": "The film's conduction edge less the substrate's.", "work_of_separation_J_per_m2": "The energy to part the interface into two relaxed slabs, with the film still strained.", "shortest_distance_across_A": "The shortest distance between an atom of the substrate and one of the film.", "interface_dipole_eV": "How far joining raises the film's levels against the substrate's, from where a common vacuum level puts them.", "standard_errors": "Rough allowances for tied endings, a field in a slab, charge in r²SCAN's bands or a semimetal's gap on the k-mesh. They aren't statistical, and leave out the method's own error."}, "search": ["the learned potential PET-MAD, with D3's dispersion, relaxed 32 placings, and has a work of separation of 0.71 J/m² for this one", "SiC₂N₄ ends, before relaxing and in one cell of its face, in N, C at 1.0 Å, N at 2.0 Å (the cut goes through a plane of N₂, and leaves it partly filled, with N)", "Ge ends, before relaxing and in one cell of its face, in Ge₂, Ge₂ at 2.0 Å", "the far face of Ge, away from the interface, is capped with hydrogen, which the count of atoms includes"], "other_endings": [], "bonding": "shortest distance across 1.93 Å (Ge–N, the film's atom first); contacts within 1.17 times their covalent radii and 0.7 Å of both atoms' shortest: Ge–N 1.6 per nm² at 1.93 Å, Ge–Si 1.6 per nm² at 2.43 Å", "structure": {"cell_A": [[6.639, 0.0, 0.0], [0.0, 9.39, 0.0], [0.0, 0.0, 56.0]], "symbols": "N C N Si Si C C N N N N N N C C N N Si Si C C N N N N N N C C N N Si Si C C N N N N N N C C N N Si Si C C N N N N N C N Ge Ge Ge Ge Ge Ge Ge Ge Ge Ge Ge Ge Ge Ge Ge Ge Ge Ge Ge Ge Ge Ge H H Ge Ge Ge Ge Ge Ge Ge Ge Ge Ge Ge Ge Ge Ge Ge Ge Ge Ge Ge Ge Ge Ge H H Ge Ge Ge Ge Ge Ge Ge Ge Ge Ge Ge Ge Ge Ge Ge Ge Ge Ge Ge Ge Ge Ge H H", "substrate_atoms": 56, "positions_from_the_learned_potential_A": [[1.83, 4.97, 7.31], [1.46, 5.06, 8.43], [1.13, 5.14, 9.66], [6.59, 5.15, 10.76], [3.69, 0.44, 11.29], [4.73, 7.36, 10.89], [5.07, 2.67, 10.65], [3.88, 8.24, 11.14], [5.46, 6.46, 10.68], [4.66, 1.5, 10.54], [5.55, 3.74, 10.72], [2.43, 1.0, 12.19], [0.52, 5.23, 12.35], [1.7, 0.45, 13.01], [1.46, 4.98, 13.08], [0.97, 0.0, 13.82], [2.35, 4.69, 13.82], [0.0, 0.0, 15.19], [3.32, 4.69, 15.19], [4.98, 2.35, 15.19], [4.98, 7.04, 15.19], [4.29, 3.33, 15.19], [5.67, 1.37, 15.19], [4.29, 6.06, 15.19], [5.67, 8.02, 15.19], [2.35, 4.69, 16.55], [0.97, 0.0, 16.55], [1.66, 4.69, 17.54], [1.66, 0.0, 17.54], [0.97, 4.69, 18.52], [2.35, 0.0, 18.52], [0.0, 4.69, 19.88], [3.32, 0.0, 19.88], [4.98, 7.04, 19.88], [4.98, 2.35, 19.88], [4.29, 8.02, 19.88], [5.67, 6.06, 19.88], [4.29, 1.37, 19.88], [5.67, 3.33, 19.88], [2.31, 0.05, 21.25], [0.98, 4.69, 21.27], [1.15, 9.19, 21.51], [1.33, 4.28, 22.35], [6.63, 8.99, 21.78], [1.66, 3.87, 23.45], [5.92, 8.42, 23.2], [3.06, 3.8, 24.41], [4.29, 1.22, 24.0], [4.66, 5.95, 23.42], [3.77, 2.27, 24.29], [4.77, 0.14, 23.77], [4.19, 4.91, 23.81], [5.17, 6.94, 22.95], [0.54, 8.23, 24.35], [0.93, 9.13, 25.08], [1.35, 0.62, 25.81], [2.37, 4.39, 47.5], [0.11, 3.64, 47.5], [5.7, 4.38, 45.44], [5.64, 6.78, 45.44], [2.37, 4.39, 43.38], [0.11, 3.64, 43.38], [5.69, 4.39, 41.32], [3.43, 3.64, 41.32], [2.37, 4.39, 39.26], [0.11, 3.64, 39.26], [5.69, 4.39, 37.19], [5.64, 6.77, 37.19], [2.37, 4.39, 35.13], [0.11, 3.64, 35.13], [5.69, 4.39, 33.06], [3.43, 3.64, 33.06], [2.39, 4.36, 30.94], [0.09, 3.68, 30.97], [5.75, 4.37, 28.83], [5.57, 6.8, 28.86], [2.22, 4.3, 26.66], [6.44, 3.84, 26.52], [3.17, 3.82, 48.68], [5.95, 4.21, 48.69], [4.58, 7.52, 47.5], [2.32, 6.77, 47.5], [1.27, 7.51, 45.44], [1.21, 0.52, 45.44], [4.59, 7.52, 43.38], [2.32, 6.77, 43.38], [1.27, 7.52, 41.32], [5.64, 6.77, 41.32], [4.59, 7.52, 39.26], [2.32, 6.77, 39.26], [1.27, 7.52, 37.19], [1.21, 0.51, 37.19], [4.59, 7.52, 35.13], [2.32, 6.77, 35.13], [1.27, 7.52, 33.06], [5.64, 6.77, 33.06], [4.58, 7.51, 30.99], [2.31, 6.75, 31.0], [1.25, 7.5, 28.94], [1.24, 0.52, 29.03], [4.85, 7.25, 26.47], [2.6, 6.62, 27.14], [5.38, 6.95, 48.68], [1.52, 7.34, 48.69], [0.15, 1.26, 47.5], [4.53, 0.51, 47.5], [3.48, 1.25, 45.44], [3.42, 3.65, 45.44], [0.16, 1.26, 43.38], [4.53, 0.51, 43.38], [3.48, 1.26, 41.32], [1.21, 0.51, 41.32], [0.16, 1.26, 39.26], [4.53, 0.51, 39.26], [3.48, 1.26, 37.19], [3.43, 3.64, 37.19], [0.16, 1.26, 35.13], [4.53, 0.51, 35.13], [3.48, 1.26, 33.06], [1.21, 0.51, 33.06], [0.16, 1.29, 31.04], [4.54, 0.52, 31.02], [3.51, 1.27, 28.95], [3.43, 3.68, 28.79], [0.18, 1.46, 27.04], [4.78, 0.14, 27.25], [0.96, 0.69, 48.68], [3.73, 1.08, 48.69]], "relaxed_positions_A": [[1.83, 4.97, 7.31], [1.46, 5.06, 8.43], [1.13, 5.14, 9.66], [6.59, 5.15, 10.76], [3.69, 0.44, 11.29], [4.73, 7.36, 10.89], [5.07, 2.67, 10.65], [3.88, 8.24, 11.14], [5.46, 6.46, 10.68], [4.66, 1.5, 10.54], [5.55, 3.74, 10.72], [2.43, 1.0, 12.19], [0.52, 5.23, 12.35], [1.7, 0.45, 13.01], [1.46, 4.98, 13.08], [0.97, 0.0, 13.82], [2.35, 4.69, 13.82], [0.0, 0.0, 15.19], [3.32, 4.69, 15.19], [4.98, 2.35, 15.19], [4.98, 7.04, 15.19], [4.29, 3.33, 15.19], [5.67, 1.37, 15.19], [4.29, 6.06, 15.19], [5.67, 8.02, 15.19], [2.35, 4.69, 16.55], [0.97, 0.0, 16.55], [1.66, 4.69, 17.54], [1.66, 0.0, 17.54], [0.97, 4.69, 18.52], [2.35, 0.0, 18.52], [0.0, 4.69, 19.88], [3.32, 0.0, 19.88], [4.98, 7.04, 19.88], [4.98, 2.35, 19.88], [4.29, 8.02, 19.88], [5.67, 6.06, 19.88], [4.29, 1.37, 19.88], [5.67, 3.33, 19.88], [2.3, 0.06, 21.23], [0.97, 4.69, 21.27], [1.15, 9.18, 21.5], [1.35, 4.26, 22.33], [6.64, 8.96, 21.77], [1.73, 3.84, 23.4], [5.92, 8.42, 23.23], [3.09, 3.8, 24.46], [4.3, 1.23, 24.0], [4.68, 5.94, 23.42], [3.8, 2.27, 24.34], [4.76, 0.16, 23.71], [4.21, 4.9, 23.81], [5.18, 6.94, 22.95], [0.54, 8.26, 24.38], [0.92, 9.2, 25.07], [1.32, 0.71, 25.78], [2.3, 4.42, 47.45], [0.04, 3.67, 47.45], [5.63, 4.41, 45.4], [5.57, 6.81, 45.4], [2.31, 4.42, 43.34], [0.04, 3.67, 43.34], [5.63, 4.42, 41.28], [3.36, 3.67, 41.28], [2.31, 4.42, 39.21], [0.04, 3.67, 39.21], [5.63, 4.42, 37.15], [5.57, 6.8, 37.15], [2.31, 4.42, 35.08], [0.04, 3.67, 35.08], [5.63, 4.42, 33.01], [3.36, 3.67, 33.01], [2.32, 4.38, 30.9], [0.02, 3.7, 30.93], [5.71, 4.37, 28.78], [5.56, 6.79, 28.86], [2.15, 4.32, 26.64], [6.38, 3.85, 26.46], [3.1, 3.85, 48.64], [5.88, 4.23, 48.64], [4.51, 7.55, 47.45], [2.25, 6.8, 47.45], [1.2, 7.54, 45.4], [1.14, 0.55, 45.4], [4.52, 7.55, 43.34], [2.25, 6.8, 43.34], [1.2, 7.55, 41.28], [5.57, 6.8, 41.28], [4.52, 7.55, 39.21], [2.25, 6.8, 39.21], [1.2, 7.55, 37.15], [1.15, 0.54, 37.15], [4.52, 7.55, 35.08], [2.25, 6.8, 35.08], [1.2, 7.55, 33.01], [5.57, 6.8, 33.01], [4.53, 7.54, 30.94], [2.27, 6.76, 30.99], [1.22, 7.52, 28.92], [1.18, 0.53, 29.02], [4.84, 7.23, 26.45], [2.61, 6.61, 27.16], [5.31, 6.98, 48.64], [1.45, 7.36, 48.64], [0.09, 1.29, 47.45], [4.47, 0.54, 47.45], [3.42, 1.28, 45.4], [3.35, 3.68, 45.4], [0.09, 1.29, 43.34], [4.47, 0.54, 43.34], [3.41, 1.29, 41.28], [1.15, 0.54, 41.28], [0.09, 1.29, 39.21], [4.47, 0.54, 39.21], [3.41, 1.29, 37.15], [3.36, 3.67, 37.15], [0.09, 1.29, 35.08], [4.47, 0.54, 35.08], [3.41, 1.29, 33.01], [1.15, 0.54, 33.01], [0.09, 1.31, 31.0], [4.48, 0.54, 30.99], [3.44, 1.29, 28.92], [3.39, 3.71, 28.78], [0.09, 1.49, 27.05], [4.76, 0.12, 27.26], [0.89, 0.72, 48.64], [3.66, 1.1, 48.64]], "largest_force_eV_per_A": 0.012}, "notes_on_the_results": {"warnings": ["The slab of SiC₂N₄ carries a field, by which its levels are put 0.73 eV higher at the interface than in its middle. The values are less sure for that.", "Alone, the slab of SiC₂N₄ has states deep in its gap, as a face that isn't fully reconstructed does. Its bare levels, the dipole and the work may therefore be far from a real surface's, and so may the line-up where the crystals hardly bond.", "Alone, the slab of Ge has states deep in its gap, as a face that isn't fully reconstructed does. Its bare levels, the dipole and the work may therefore be far from a real surface's, and so may the line-up where the crystals hardly bond.", "The joined cell has rearranged, moving an atom of N in SiC₂N₄ by 2.5 Å, and another search could end elsewhere.", "Alone, the slab of SiC₂N₄ has rearranged, moving an atom of N by 3.4 Å. Its bare levels are that slab's, and the work is measured against it.", "In the joined cell, through much of the slab of SiC₂N₄, some distances between neighbours have changed by about 0.8 Å beyond any strain, so it may no longer have the structure that is named."]}, "run_times": ["structure search with the learned potential PET-MAD and D3 (128 atoms): 459 s on 16 vCPUs (AMD EPYC).", "r²SCAN+rVV10 potentials and edges of a bulk crystal in our DFT code, 2 runs (2 to 14 atoms): 3 to 5 s each on 16 vCPUs (AMD EPYC).", "HSE06 band edges of a bulk crystal in our DFT code, 2 runs (2 to 14 atoms): 4 to 7 s each on 16 vCPUs (AMD EPYC).", "r²SCAN+rVV10 relaxation of a slab in our DFT code, 3 runs (56 to 128 atoms): 38 to 449 s each on 16 vCPUs (AMD EPYC, Intel Xeon).", "r²SCAN+rVV10 single point of a slab in our DFT code, 3 runs (56 to 128 atoms): 43 to 126 s each on 16 vCPUs (Intel Xeon)."]}